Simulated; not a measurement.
{"material": "P2₁3 PtAl(100) on P4₂/nmc HfO₂(001)", "family": "metals on semiconductors and insulators", "design": {"substrate": "HfO2 P4_2/nmc", "film": "PtAl", "fit": 1}, "method": "One abrupt interface between two stoichiometric slabs in vacuum, at 0 K, with the film strained to the substrate. Indices are on the axes of each space group's standard setting. Each crystal was relaxed beforehand in r²SCAN+rVV10 in VASP. The learned potential PET-MAD ranked its faces and endings, and with D3 chose the arrangement, and but for magnetic metals and some other magnets set the film's thinning and inner displacements and each slab's far face, which DFT holds as they are. r²SCAN+rVV10 in our DFT code (PAW, 480 eV, dipole correction) relaxed up to 6 Å on each side of the interface, and the same atoms of each slab alone, for up to three pairs of endings. The values are those of the pair with the highest work of separation less the cost of its two cuts, which is the potential's less what the bare slabs gain in DFT. Band edges are those of the unstrained bulk crystals in HSE06, plus any spin–orbit shift from r²SCAN in VASP, lined up by the atoms' potentials in each slab's middle, and followed to the interface along any field there.", "check_against_measurements": {"summary": "The barriers were compared with published measurements on 249 pairs, whatever face was measured and with a pair's two barriers related by its measured gap, and were 0.45 eV off for electrons and 0.53 for holes (root mean square), with the largest misses on wide gaps. Their differences between two substrates under one metal beat predicting none, though for electrons only narrowly without the gaps of over 5 eV, but those between two metals on one substrate didn't: they were 0.44 eV off against 0.38, though 70% of those measured at 0.2 eV or more had the right sign. The works were compared with those of 62 pairs, mostly from liquid drops on ceramics or glass and then raised by 28% (the median by which the solid metals' calculated surface energies exceed their liquids' measured surface tensions), and were 0.76 J/m² too high on average, most of all on nitrides, SiC and diamond, and their differences were worse than predicting none (1.04 against 0.54 J/m²). The dipole is unchecked. Where two metals' barriers were calculated to differ by 0.65 eV or more, the measured difference was typically a third of that, so a ranking of metals is the calculation's, and may not hold in real contacts. The 25 electron barriers that were calculated at 0.6 eV or less, with 1.5 eV or more for holes, were 0.5 eV too low on average. About a fifth of the library was added after this comparison: most of its magnets, ordered alloys and semimetals, every crystal of over 24 atoms, and those with Pr, Nd or a noble gas. Eleven electron barriers with those metals, seven of them Cr's, were then 0.77 eV off, or 0.43 without Cr on BN, which was 2.2 eV too low. Three more were stopped unfinished.", "properties": {"electron barrier": {"bar": "missed, with an error in a change of substrate of 0.63 eV, against a bar of 0.40 and 1.31 for predicting no change", "least_change_taken_as_resolved": "0.65 eV"}, "hole barrier": {"bar": "missed, with an error in a change of substrate of 0.80 eV, against a bar of 0.40 and 1.71 for predicting no change", "least_change_taken_as_resolved": "0.8 eV"}}, "failed": {"a barrier's change between two metals on one substrate": "an error of 0.44 eV, against a bar of 0.40 and 0.38 for predicting no change", "work of separation": "an error in a change of 1.04 J/m², against a bar of 0.45 and 0.54 for predicting no change"}}, "known_limit": "Against measurements of liquid metals on crystals with a gap, this method's works of separation did worse than predicting no change. They are those of ideal, clean faces, and can be many times the measured ones, above all on diamond, SiC and nitrides.", "warnings": ["Nothing tests how far the two crystals would react in time, or whether this interface could be grown. Other faces, endings or oxygen contents can give very different values."], "caution": "Some of these results are doubtful; see the notes after them.", "substrate": {"formula": "HfO2", "space_group": "P4_2/nmc", "lattice_lengths_A": [3.564, 3.564, 5.152], "face": "(001)", "cells_in_the_ending": 1, "outer_planes_before_relaxing": "O, Hf at 1.0 Å, O at 2.1 Å, O at 2.6 Å", "on_the_relaxed_bare_face": "each element's outermost atom lies at a depth of 0.0 Å for O and 0.9 Å for Hf", "hse06_gap_eV": 6.3, "r2scan_rvv10_gap_without_spin_orbit_coupling_eV": 5.16, "spin_orbit_coupling_included": true, "bare_ionisation_energy_eV": 9.08, "bare_electron_affinity_eV": 2.77}, "film": {"formula": "PtAl", "space_group": "P2_13", "lattice_lengths_A": [4.869, 4.869, 4.869], "face": "(100)", "cells_in_the_ending": 1, "outer_planes_before_relaxing": "PtAl, PtAl at 0.9 Å, PtAl at 2.4 Å", "on_the_relaxed_bare_face": "each element's outermost atom lies at a depth of 0.0 Å for Al and 0.1 Å for Pt", "note": "The lattice lengths are the unstrained crystal's, and the bare levels the strained film's.", "bare_work_function_eV": 4.67}, "fit": "1 cell of PtAl(100) on 2 of HfO₂(001), with [001] along [110], in 25.4 Å² and 62 atoms; the film is strained by +3.5% and +3.5% in the plane and −2.8% along its normal", "values": {"electron_barrier_eV": 1.6, "hole_barrier_eV": 4.7, "work_of_separation_J_per_m2": 1.83, "shortest_distance_across_A": 1.82, "interface_dipole_eV": 0.3}, "standard_errors": {}, "definitions": {"electron_barrier_eV": "The substrate's conduction edge less the Fermi level.", "hole_barrier_eV": "The Fermi level less the substrate's valence edge.", "work_of_separation_J_per_m2": "The energy to part the interface into two relaxed slabs, with the film still strained.", "shortest_distance_across_A": "The shortest distance between an atom of the substrate and one of the film.", "interface_dipole_eV": "How far joining raises the film's levels against the substrate's, from where a common vacuum level puts them."}, "search": ["the learned potential PET-MAD, with D3's dispersion, relaxed 32 placings, and has a work of separation of 2.02 J/m² for this one", "HfO₂ ends, before relaxing and in one cell of its face, in O, Hf at 1.0 Å, O at 2.1 Å, O at 2.6 Å", "PtAl ends, before relaxing and in one cell of its face, in PtAl, PtAl at 0.9 Å, PtAl at 2.4 Å", "PtAl is chiral, and the search may have laid it in either hand"], "other_endings": [], "bonding": "shortest distance across 1.82 Å (Al–O, the film's atom first); contacts within 1.17 times their covalent radii and 0.7 Å of both atoms' shortest: Al–O 7.9 per nm² at 1.82–1.85 Å, Pt–Hf 7.9 per nm² at 2.86–3.55 Å", "structure": {"cell_A": [[3.564, 3.564, 0.0], [-3.564, 3.564, 0.0], [0.0, 0.0, 43.2]], "symbols": "O Hf O O Hf O O Hf O O Hf O O Hf O O Hf O O Hf O O Hf O O Hf O O Hf O O Hf O O Hf O O Hf O O Hf O Pt Al Al Pt Pt Al Al Pt Pt Al Al Pt Pt Al Al Pt Pt Al Al Pt", "substrate_atoms": 42, "positions_from_the_learned_potential_A": [[-1.81, 3.57, 6.83], [1.76, 1.79, 7.77], [-0.02, 1.79, 8.71], [-1.8, 3.57, 9.44], [3.54, 3.56, 10.41], [-0.0, 1.78, 11.41], [-1.78, 3.56, 12.01], [1.78, 1.78, 13.02], [0.0, 1.78, 14.06], [-1.78, 3.56, 14.56], [0.0, 0.0, 15.6], [0.0, 1.78, 16.64], [-1.78, 3.56, 17.14], [1.78, 1.78, 18.17], [-0.02, 1.82, 19.26], [-1.67, 3.81, 19.85], [0.02, 0.04, 20.64], [-0.45, 1.67, 21.8], [-1.8, 3.79, 22.66], [1.56, 1.72, 23.95], [-0.43, 1.88, 24.48], [1.76, 3.57, 6.83], [1.76, 5.35, 7.77], [-0.02, 5.36, 8.71], [1.76, 3.57, 9.44], [-0.02, 3.56, 10.41], [-0.0, 5.35, 11.41], [1.78, 3.56, 12.01], [-1.78, 1.78, 13.02], [-0.0, 5.35, 14.06], [1.78, 3.56, 14.56], [0.0, 3.56, 15.6], [-0.0, 5.35, 16.64], [1.78, 3.56, 17.14], [-1.78, 1.78, 18.17], [0.02, 5.72, 19.11], [1.67, 3.68, 19.87], [-0.02, 3.48, 20.97], [0.13, 5.43, 21.68], [1.33, 3.37, 22.78], [1.56, 5.35, 23.22], [-0.05, 5.76, 24.4], [-0.36, 4.97, 36.32], [0.76, 2.65, 36.37], [-2.11, 3.21, 35.73], [2.62, 4.33, 35.63], [1.44, 1.87, 34.06], [0.41, 4.31, 34.09], [3.26, 3.65, 33.27], [-1.44, 2.57, 33.25], [-0.33, 5.03, 31.77], [0.77, 2.6, 31.76], [-2.14, 3.29, 30.94], [2.53, 4.36, 30.92], [1.5, 1.87, 29.44], [0.28, 4.25, 29.29], [3.32, 3.67, 28.63], [-1.49, 2.43, 28.64], [-1.89, 4.34, 26.72], [-0.49, 2.01, 26.28], [0.14, 5.8, 26.22], [1.4, 3.65, 26.98]], "relaxed_positions_A": [[-1.81, 3.57, 6.83], [1.76, 1.79, 7.77], [-0.02, 1.79, 8.71], [-1.8, 3.57, 9.44], [3.54, 3.56, 10.41], [-0.0, 1.78, 11.41], [-1.78, 3.56, 12.01], [1.78, 1.78, 13.02], [0.0, 1.78, 14.06], [-1.78, 3.56, 14.56], [0.0, 0.0, 15.6], [0.0, 1.78, 16.64], [-1.78, 3.56, 17.14], [1.78, 1.78, 18.17], [-0.02, 1.75, 19.2], [-1.66, 3.76, 19.82], [0.02, 0.04, 20.64], [-0.46, 1.67, 21.76], [-1.77, 3.79, 22.63], [1.59, 1.71, 23.96], [-0.39, 1.85, 24.44], [1.76, 3.57, 6.83], [1.76, 5.35, 7.77], [-0.02, 5.36, 8.71], [1.76, 3.57, 9.44], [-0.02, 3.56, 10.41], [-0.0, 5.35, 11.41], [1.78, 3.56, 12.01], [-1.78, 1.78, 13.02], [0.0, 5.35, 14.06], [1.78, 3.56, 14.56], [0.0, 3.56, 15.6], [0.0, 5.35, 16.64], [1.78, 3.56, 17.14], [-1.78, 1.78, 18.17], [0.02, 5.69, 19.09], [1.65, 3.62, 19.85], [-0.02, 3.51, 21.01], [0.14, 5.45, 21.67], [1.34, 3.38, 22.76], [1.58, 5.35, 23.23], [-0.03, 5.81, 24.37], [-0.42, 4.96, 36.27], [0.7, 2.64, 36.32], [-2.17, 3.19, 35.68], [2.56, 4.32, 35.58], [1.39, 1.85, 34.0], [0.36, 4.29, 34.04], [3.21, 3.64, 33.22], [-1.5, 2.56, 33.2], [-0.38, 5.01, 31.72], [0.72, 2.58, 31.71], [-2.2, 3.27, 30.89], [2.47, 4.34, 30.88], [1.43, 1.88, 29.39], [0.22, 4.27, 29.23], [3.29, 3.65, 28.57], [-1.52, 2.43, 28.61], [-1.84, 4.33, 26.65], [-0.49, 2.0, 26.25], [0.17, 5.83, 26.21], [1.37, 3.65, 26.93]], "largest_force_eV_per_A": 0.025}, "notes_on_the_results": {"warnings": ["The joined cell has rearranged, moving an atom of Pt in PtAl by 1.6 Å, and another search could end elsewhere."]}, "run_times": ["structure search with the learned potential PET-MAD and D3 (62 atoms): 178 s on 16 vCPUs (AMD EPYC).", "r²SCAN+rVV10 potentials and edges of a bulk crystal in our DFT code (6 atoms): 4 s on 16 vCPUs (AMD EPYC).", "HSE06 band edges of a bulk crystal in our DFT code (6 atoms): 7 s on 16 vCPUs (AMD EPYC).", "r²SCAN+rVV10 relaxation of a slab in our DFT code, 3 runs (20 to 62 atoms): 40 to 224 s each on 16 vCPUs (AMD EPYC, Intel Xeon).", "r²SCAN+rVV10 single point of a slab in our DFT code, 3 runs (20 to 62 atoms): 8 to 96 s each on 16 vCPUs (AMD EPYC)."]}